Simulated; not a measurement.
{"title": "Diffusion of P through IrO₂, as an interstitial", "series": ["Light impurities in IrO₂, between the sites", "P in conducting borides, oxides and phosphides, between the sites"], "method": "Plane-wave PAW DFT in VASP 6.6.1, in a neutral periodic cell of the ideal crystal, of fixed size, with no spin–orbit coupling. The supercells have no spin, though PBEsol tested the guest's main structures for a moment. The learned potentials PET-MAD-S 1.6 and PET-OMat-S 1.0 proposed structures and shaped the optimiser's steps, and give none of the values. r²SCAN relaxed them with quicker settings: a coarse 2×2×2 k-mesh, a smearing of 0.2 eV, a cutoff of 400 eV, and softer PAW datasets, some with fewer semicore shells. Those also gave the guest's force constants, by central differences with the host held still. Its final energies are single points at 500 eV, with the recommended or harder datasets, on a 5×5×5 mesh in the coarse mesh's density (Harris's energy), extrapolated from a smearing of 0.1 eV to none. For those each structure was given any symmetry that it had within 0.1 Å, and stretched to those datasets' lattice, which was relaxed at 800 eV. r²SCAN+rVV10, PBEsol and RPBE gave single points at those structures on the coarse mesh, stretched to each one's own lattice (for r²SCAN+rVV10 only to first order, by the pressure), and take r²SCAN's correction for the mesh and its force constants. Each relaxed its own gases and elements.", "search": "Between them the potentials found 49 forms and tried 268 paths. r²SCAN's runs on those that could matter numbered 72 for single points, 1 for relaxations and 9 for searches for saddles. Each new saddle that converged was followed down to its ends. Twenty random cases were searched again, harder and from another seed but with the same potentials. They gave no path that was over 0.02 eV (1%) lower. The guest may push out a host atom that stays near, but the crystal has no other defect. In a real film, grain boundaries are often much faster than the lattice.", "definitions": "A migration barrier is the highest saddle of the lowest path found on which the guest can travel without end in those directions, over its lowest form. Directions are on the conventional cell's three axes. The diffusivity is a lone interstitial's, from harmonic transition-state theory for each hop found, summed over the crystal's network of them. It counts only the guest's own vibrations, and leaves out the host's, tunnelling, recrossing, expansion, melting and changes of phase. The theory fails where a barrier is under a few kT, and an error of 0.1 eV is 0.75 decades at 400 °C. The activation energy and D₀ are those of the tangent to ln D against 1/kT. The permeability is the interstitials' steady flux times a film's thickness, with 1 bar of each named gas on one side and no guest on the other. It assumes a dilute solution, surfaces in equilibrium with the gases, and that no compound of the guest forms, so under a reactive gas it's only a coefficient, to be scaled down to the guest's real activity. A relaxation volume is the defect's swelling of the crystal at a fixed shape: the rise in the cell's pressure times its volume, over the bulk modulus for an even scaling of the perfect crystal. A free crystal's can differ much where the crystal is anisotropic or its atoms shift under pressure, and a small one even in sign. The strain energy is roughly what the even swelling would release, and hasn't been taken off.", "known_errors": "We found no sound measurement for this sort of guest and host, so these values are unchecked. In tests, a still finer mesh moved barriers by up to 0.04 eV (3%) in eight cases, harder datasets at 600 eV by up to 0.01 eV (1%) in six, and a self-consistent density by as much in five. The fine mesh's own correction can be 0.2 eV (about 10%), so the path that the coarse one chose may not be quite the lowest. The cell's size wasn't tested. Relaxation volumes come from the coarse mesh, and were up to 12% off for five interstitials, and probably about 20% for copper's vacancy, though one doubtful test gave 50%. A hop that seemed to lie well under the highest had only one single point, which can miss its top.", "host": {"name": "IrO₂", "structure": "rutile", "space_group": "P4_2/mnm (136)", "r²SCAN lattice constants, Å": [4.505, 4.505, 3.177], "r²SCAN bulk modulus, under a uniform stretch with no relaxation, GPa": 307, "supercell": "144 sites, about 13 Å or more from their images", "formation energy, eV per atom": {"r²SCAN": -0.89, "r²SCAN+rVV10": -0.94, "PBEsol": -0.85, "RPBE": -0.58}, "r²SCAN mean Bader charges, e": {"Ir": 1.75, "O": -0.87}}, "traps": "In r²SCAN, the Ir vacancy binds this guest by 7.50 eV. In r²SCAN, the O vacancy binds this guest by 2.57 eV. With vacancies in equilibrium, r²SCAN has at most about 10^-27 of the guests as interstitials at 400 °C. So a measured diffusivity would be that much lower, unless the guest moves faster with vacancies, which wasn't calculated. Such traps lower the effective diffusivity, but not the steady permeation by interstitials.", "values": {"migration barrier along [0 0 1], eV": {"static": {"r²SCAN": 2.45, "r²SCAN+rVV10": 2.31, "PBEsol": 1.53, "RPBE": 2.06}, "with zero-point energies": {"r²SCAN": 2.37, "r²SCAN+rVV10": 2.24, "PBEsol": 1.45, "RPBE": 1.97}}, "migration barrier in all three dimensions, eV": {"static": {"r²SCAN": 2.94, "r²SCAN+rVV10": 2.95, "PBEsol": 2.76, "RPBE": 2.79}, "with zero-point energies": {"r²SCAN": 2.9, "r²SCAN+rVV10": 2.91, "PBEsol": 2.72, "RPBE": 2.75}}, "agreement": "r²SCAN, r²SCAN+rVV10, PBEsol and RPBE put the lowest static barrier from 1.53 to 2.45 eV, a spread of 38% of r²SCAN's value. Only r²SCAN is at its own minimum and saddle, which may explain part of that.", "diffusivity in the fastest direction": {"direction, in r²SCAN at 400 °C": "along [0 0 1]", "log₁₀ D, with D in m²/s": {"100 °C": {"r²SCAN": -39.1, "r²SCAN+rVV10": -37.2, "PBEsol": -26.5, "RPBE": -33.7}, "400 °C": {"r²SCAN": -24.5, "r²SCAN+rVV10": -23.5, "PBEsol": -17.5, "RPBE": -21.6}, "800 °C": {"r²SCAN": -17.7, "r²SCAN+rVV10": -17.1, "PBEsol": -13.3, "RPBE": -15.9}}, "activation energy at 400 °C, eV": {"r²SCAN": 2.42, "r²SCAN+rVV10": 2.29, "PBEsol": 1.5, "RPBE": 2.03}, "log₁₀ D₀ at 400 °C, with D₀ in m²/s": {"r²SCAN": -6.4, "r²SCAN+rVV10": -6.4, "PBEsol": -6.2, "RPBE": -6.4}}, "diffusivity in the slowest direction": {"direction, in r²SCAN at 400 °C": "within the (0 0 1) plane", "log₁₀ D, with D in m²/s": {"100 °C": {"r²SCAN": -45.7, "r²SCAN+rVV10": -45.7, "PBEsol": -43.2, "RPBE": -43.6}, "400 °C": {"r²SCAN": -28.0, "r²SCAN+rVV10": -28.1, "PBEsol": -26.6, "RPBE": -26.8}, "800 °C": {"r²SCAN": -19.8, "r²SCAN+rVV10": -19.8, "PBEsol": -18.9, "RPBE": -19.1}}, "activation energy at 400 °C, eV": {"r²SCAN": 2.94, "r²SCAN+rVV10": 2.94, "PBEsol": 2.75, "RPBE": 2.78}, "log₁₀ D₀ at 400 °C, with D₀ in m²/s": {"r²SCAN": -6.0, "r²SCAN+rVV10": -6.0, "PBEsol": -6.0, "RPBE": -6.0}}, "log₁₀ of the permeability in the fastest direction, in atoms m⁻¹ s⁻¹": {"under P₂": {"100 °C": {"r²SCAN": -26.0, "r²SCAN+rVV10": -22.8, "PBEsol": -20.7, "RPBE": -28.9}, "400 °C": {"r²SCAN": -6.7, "r²SCAN+rVV10": -5.0, "PBEsol": -3.7, "RPBE": -8.3}, "800 °C": {"r²SCAN": 2.3, "r²SCAN+rVV10": 3.4, "PBEsol": 4.2, "RPBE": 1.2}}, "under PH₃ and H₂": {"100 °C": {"r²SCAN": -32.3, "r²SCAN+rVV10": -29.2, "PBEsol": -28.4, "RPBE": -33.1}, "400 °C": {"r²SCAN": -7.8, "r²SCAN+rVV10": -6.1, "PBEsol": -5.6, "RPBE": -8.2}, "800 °C": {"r²SCAN": 3.7, "r²SCAN+rVV10": 4.8, "PBEsol": 5.1, "RPBE": 3.4}}}}, "the lowest form, in r²SCAN": {"form": "The guest lies 0.8 Å from the nearest site, which is one of Ir. Site with no atom of its own within 0.7 Å: Ir (0.8 Å from the guest). An atom of Ir (2.1 Å from the guest) lies off the sites, or shares one.", "guest's nearest atoms' distances, Å": {"O": [1.55, 1.57, 1.57]}, "guest's Bader charge, e": 2.99, "guest's Bader volume, Å³": 4.6, "quanta of the guest's vibrations, meV": [75, 81, 82], "relaxation volume, Å³": 17.0, "strain energy of the fixed cell, eV": 0.18, "atoms around the guest (x y z from it, Å)": "O 0.88 1.27 0.00; O 0.21 -0.71 -1.39; O 0.21 -0.71 1.39; Ir -1.99 0.59 0.00; O -2.19 -1.38 0.00; O 2.40 -1.38 0.00; O -1.95 0.91 -1.89; O -1.95 0.91 1.89; Ir 1.52 -2.24 -1.59; Ir 1.52 -2.24 1.59; O 0.64 -3.08 0.00; Ir 1.52 2.31 -1.63; Ir 1.52 2.31 1.63; Ir -0.82 0.08 -3.21; Ir -0.82 0.08 3.21; O 2.90 0.92 -1.60; O 2.90 0.92 1.60"}, "the highest saddle for travel along [0 0 1], in r²SCAN": {"on a hop in which": "an atom of O moves 0.52 Å, an atom of O moves 0.52 Å, an atom of O moves 0.51 Å and an atom of O moves 0.51 Å", "form": "The guest lies 1.82 Å from the nearest site, which is one of O.", "guest's nearest atoms' distances, Å": {"O": [2.14, 2.14, 2.14, 2.14], "Ir": [2.43, 2.43, 2.43, 2.43]}, "guest's Bader charge, e": 0.98, "guest's Bader volume, Å³": 10.7, "quanta of the guest's vibrations, meV": [26, 26, 26], "relaxation volume, Å³": 9.3, "strain energy of the fixed cell, eV": 0.05, "atoms around the guest (x y z from it, Å)": "O 1.63 1.08 -0.87; O -1.63 -1.08 -0.87; O -1.08 1.63 0.87; O 1.08 -1.63 0.87; Ir -0.04 2.29 -0.81; Ir 0.04 -2.29 -0.81; Ir -2.29 -0.04 0.81; Ir 2.29 0.04 0.81; O 0.91 -1.39 -2.41; O -0.91 1.39 -2.41; O 1.39 0.91 2.41; O -1.39 -0.91 2.41; Ir 2.32 0.01 -2.42; Ir -2.32 -0.01 -2.42; Ir -0.01 2.32 2.42; Ir 0.01 -2.32 2.42; O -3.15 0.84 -0.80; O 3.15 -0.84 -0.80; O 0.84 3.15 0.80; O -0.84 -3.15 0.80"}, "the highest saddle for travel in all three dimensions, in r²SCAN": {"on a hop in which": "the guest moves 1.65 Å and an atom of Ir moves 1.18 Å", "form": "The guest lies 1.51 Å from the nearest site, which is one of O.", "guest's nearest atoms' distances, Å": {"O": [1.55, 1.57, 1.62]}, "guest's Bader charge, e": 2.99, "guest's Bader volume, Å³": 4.6, "quanta of the guest's vibrations across the path, meV": [70, 86], "relaxation volume, Å³": 17.9, "strain energy of the fixed cell, eV": 0.2, "atoms around the guest (x y z from it, Å)": "O 0.41 0.65 1.35; O 0.07 -1.49 -0.49; O -1.17 0.99 -0.53; Ir 2.02 -0.01 -0.74; O -1.81 -0.86 1.03; O 0.93 0.84 -2.27; Ir -0.69 2.33 1.15; Ir -0.63 -2.49 1.12; O 2.56 -0.91 1.02; Ir -2.92 -0.18 -0.56; O 0.25 3.05 -0.50; Ir -0.54 2.18 -2.17; O 0.29 -1.59 2.69; O -2.05 -1.02 -2.16; Ir 1.66 -0.14 2.70; Ir -0.67 -2.42 -2.17; O 2.93 1.59 -0.47; O -1.58 1.43 2.70; O 2.34 -1.25 -2.23"}, "path": {"about": "These hops can be repeated without end, with any steps between forms that differ by under 0.35 Å, which are taken to have no barrier and aren't listed. Energies here are r²SCAN's with the quicker settings, which can be 0.1 eV or more off, over form A, which is the lowest. A form with no energy wasn't fully relaxed in DFT, and its shape may be a learned potential's. A is in none of these hops, so the barrier includes their forms' height over it, and reaching them from A may cost more.", "forms": {"A": {"energy, eV": 0.0, "form": "The guest lies 0.8 Å from the nearest site, which is one of Ir. Site with no atom of its own within 0.7 Å: Ir (0.8 Å from the guest). An atom of Ir (2.1 Å from the guest) lies off the sites, or shares one.", "guest's nearest atoms' distances, Å": {"O": [1.55, 1.57, 1.57]}}, "B": {"energy, eV": null, "form": "The guest lies 1.71 Å from the nearest site, which is one of O.", "guest's nearest atoms' distances, Å": {"O": [1.81, 2.15, 2.22, 2.3]}}, "C": {"energy, eV": null, "form": "The guest lies 1.13 Å from the nearest site, which is one of O.", "guest's nearest atoms' distances, Å": {"O": [1.73, 2.21]}}, "D": {"energy, eV": null, "form": "The guest lies 1.79 Å from the nearest site, which is one of O.", "guest's nearest atoms' distances, Å": {"O": [1.8, 1.81, 2.29, 2.3]}}}, "hops": [{"from": "B", "to": "C", "in which": "the guest moves 1.01 Å", "top, eV": 2.49}, {"from": "C", "to": "B", "in which": "the guest moves 1.01 Å", "top, eV": 2.49}, {"from": "D", "to": "D", "in which": "an atom of O moves 0.52 Å, an atom of O moves 0.52 Å, an atom of O moves 0.51 Å and an atom of O moves 0.51 Å", "top, eV": 2.49}]}, "notes_on_the_results": {"doubts": ["At a limiting saddle it's mostly the host's atoms that move, so its prefactor assumes a quantum of 20 meV for them."]}, "run_times": ["a perfect crystal, relaxed in r²SCAN in VASP, 3 runs (1 to 6 atoms): 86 to 685 s each on 32 vCPUs (AMD EPYC, Intel Xeon).", "a perfect crystal, relaxed in PBEsol in VASP, 2 runs (1 to 6 atoms): 42 to 514 s each on 32 vCPUs (AMD EPYC).", "a perfect crystal, relaxed in RPBE in VASP, 2 runs (1 to 6 atoms): 52 to 470 s each on 32 vCPUs (AMD EPYC).", "a perfect crystal, relaxed in r²SCAN+rVV10 in VASP, 2 runs (1 to 6 atoms): 92 to 683 s each on 32 vCPUs (AMD EPYC).", "a reference gas, relaxed in r²SCAN in VASP, with its vibrations, 4 runs (2 to 4 atoms): 186 to 478 s each on 16 vCPUs (AMD EPYC).", "a reference gas, relaxed in PBEsol in VASP, with its vibrations, 4 runs (2 to 4 atoms): 65 to 297 s each on 16 vCPUs (AMD EPYC, Intel Xeon).", "a reference gas, relaxed in RPBE in VASP, with its vibrations, 4 runs (2 to 4 atoms): 90 to 297 s each on 16 vCPUs (AMD EPYC).", "a reference gas, relaxed in r²SCAN+rVV10 in VASP, with its vibrations, 4 runs (2 to 4 atoms): 446 to 1,077 s each on 16 vCPUs (AMD EPYC).", "single points in r²SCAN and r²SCAN+rVV10 in VASP, with Bader charges by critic2, and r²SCAN's levels on the fine mesh, 8 runs (144 to 145 atoms): 5,227 to 21,227 s each on 32 vCPUs (AMD EPYC, Intel Xeon).", "a PBEsol single point in VASP, on the coarse mesh, 8 runs (144 to 145 atoms): 1,275 to 1,734 s each on 16 vCPUs (AMD EPYC, Intel Xeon).", "a RPBE single point in VASP, on the coarse mesh, 8 runs (144 to 145 atoms): 1,459 to 1,995 s each on 16 vCPUs (AMD EPYC, Intel Xeon).", "a search for forms and paths with the learned potential PET-MAD-S 1.6, which only proposes structures (145 atoms): 4,179 s on 8 vCPUs (Intel Xeon).", "a search for forms and paths with the learned potential PET-OMat-S 1.0, which only proposes structures (145 atoms): 1,151 s on 8 vCPUs (Intel Xeon).", "the choice of the next runs, with any further paths from the learned potential PET-MAD-S 1.6, 9 runs: 2 to 5 s each on 4 vCPUs (AMD EPYC, Intel Xeon).", "a r²SCAN single point in VASP, to screen a proposed structure, 72 runs (145 atoms): 826 to 5,238 s each on 16 vCPUs (AMD EPYC, Intel Xeon).", "a r²SCAN relaxation in VASP, with the guest's force constants (145 atoms): 4,772 s on 32 vCPUs (AMD EPYC).", "a r²SCAN search for a saddle in VASP, with the guest's force constants and a descent to its ends, 8 runs (145 atoms): 3,177 to 15,642 s each on 32 vCPUs (AMD EPYC, Intel Xeon).", "a r²SCAN search for a saddle in VASP, from an elastic band, with the guest's force constants and a descent to its ends (145 atoms): 14,671 s on 32 vCPUs (AMD EPYC).", "PBEsol single points in VASP, with and without spin, 2 runs (145 atoms): 2,905 to 3,395 s each on 16 vCPUs (AMD EPYC, Intel Xeon)."]}